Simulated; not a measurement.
{"formula": "Ag3AsSe4", "space_group": "I-42m", "property": "quasiparticle band gap", "method": {"name": "G₀W₀ from HSE06 with the DFT code's correction for the incomplete basis, without phonons or spin–orbit coupling", "program": "The DFT code, with the basis correction from", "known_error": "In our tests on 27 compounds of Ag, G₀W₀ from HSE06 with the basis correction and the self-energy's diagonal alone missed 14 measured band gaps by 0.3 eV on average (by 11% in the median) and by 0.8 at worst, and was too wide in 13 and too narrow in 1. It lay from 0.01 eV above to 1.25 eV above the 13 measured optical gaps, which excitons can lower, and differed from them by 20% in the median. Spin–orbit coupling was included in 1 of those tests."}, "notes": ["The remaining notes are on the crystal's structure and ground state.", "r²SCAN+rVV10 puts Cu's and Ag's filled d levels too high, so such a compound's gap is typically 0.6 to 1.1 eV too narrow, and can close."], "structure": {"cell": {"a": 5.969, "c": 11.518}, "sites": [["Ag", "2a", 0, 0, 0], ["Ag", "4d", 0, 0.5, 0.25], ["As", "2b", 0, 0, 0.5], ["Se", "8i", 0.2289, 0.2289, 0.3814]], "relaxed_in": "r²SCAN+rVV10", "starting_structure": "a guess, made by putting other elements into another crystal's structure, and relaxing or resizing it with learned potentials"}, "values": {"band_gap_eV": 0.94, "gap_type": "direct", "valence_top_at": "Γ", "conduction_bottom_at": "Γ", "least_direct_gap_eV": 0.94, "numerical_error_eV": 0.26, "quasiparticle_weight_at_valence_top": 0.74, "quasiparticle_weight_at_conduction_bottom": 0.76, "gap_between_the_same_states_in_HSE06_eV": 0.62, "gap_between_the_same_states_with_bare_exchange_eV": 5.9}, "ground_state": {"method": "r²SCAN+rVV10", "program": "dft", "energy_above_hull_meV_per_atom": 58, "band_gap_eV": 0.0, "magnetic_order": "none"}, "notes_on_the_results": {"notes": ["On 64 k-points, with the screening and the empty bands cut off at 100 eV, G₀W₀'s gap is an unconverged 0.69 eV between the final edge states. Extrapolating the mesh, from 32 and 64 points, changes that by +0.06 eV. The DFT code's own correction for the incomplete basis, taken from two further runs on that finer mesh, one without it and one with it and with the program's own choice of bands and screening cutoff, changes it by +0.19 eV. The numerical error is about ±0.26 eV, mostly from the basis. The basis's share of that error isn't measured for this crystal, but is taken as 40% of the correction, and at least 0.25 eV.", "The compact d levels of Ag converge very slowly with the basis in GW, so where they form a band edge, the gap rests on the DFT code's correction for that basis, and may be off by a few tenths of an eV.", "As is usual, this G₀W₀ takes only the self-energy's diagonal, and linearises the quasiparticle equation. The weights Z are from the runs without the basis correction.", "The DFT code gives the quasiparticle levels and their correction for the basis, and our own scripts extrapolate them in k-points and interpolate them onto a denser mesh of k-points.", "The remaining notes are on the crystal's structure and ground state.", "Another structure of this formula, one built by analogy with a form of Ag₃PSe₄, in space group Pmn2_1, lies 19 meV per atom below the crystal."]}, "run_times": {"this_property": ["G₀W₀@HSE06 quasiparticle energies with their ground state, 2 runs (8 atoms, 534 bands, 100 eV screening cutoff): 33 s (32 k-points) and 38 s (4×4×4 k-mesh) on 16 vCPUs (AMD EPYC).", "r²SCAN+rVV10 single point with band energies (8 atoms, 245 k-points, bands at 9 k-points): 19 s on 4 vCPUs (AMD EPYC).", "G₀W₀@HSE06 quasiparticle energies without the basis correction, with their ground state (8 atoms, 4×4×4 k-mesh, 534 bands, 100 eV screening cutoff): 8.6 min on 4 vCPUs (Intel Xeon).", "G₀W₀@HSE06 quasiparticle energies with the basis correction, with their ground state (8 atoms, 4×4×4 k-mesh, 345 bands, 100 eV screening cutoff): 6.2 min on 4 vCPUs (Intel Xeon).", "r²SCAN single point, 2 runs (8 atoms): 9 s (75 k-points) and 23 s (432 k-points) on 4 vCPUs (AMD EPYC).", "r²SCAN single point with band energies, 2 runs (8 atoms, 245 k-points): 16 s (bands at 3 k-points) and 36 s (bands at 105 k-points) on 4 vCPUs (AMD EPYC).", "r²SCAN single point with band energies (8 atoms, 245 k-points, bands at 336 k-points): 28 s on 16 vCPUs (AMD EPYC).", "Together these used 93 vCPU-minutes."]}}